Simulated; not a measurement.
{"material": "C2/c Ta₂O₅(100) on P6₃/mmc MoSe₂(0001)", "family": "junctions of semiconductors and insulators", "design": {"substrate": "MoSe2", "film": "Ta2O5", "fit": 1}, "method": "One abrupt interface between two stoichiometric slabs in vacuum, at 0 K, with the film strained to the substrate. Indices are on the axes of each space group's standard setting. Each crystal was relaxed beforehand in r²SCAN+rVV10 in VASP. The learned potential PET-MAD ranked its faces and endings, and with D3 chose the arrangement, and but for magnetic metals and some other magnets set the film's thinning and inner displacements and each slab's far face, which DFT holds as they are. r²SCAN+rVV10 in our DFT code (PAW, 480 eV, dipole correction) relaxed up to 6 Å on each side of the interface, and the same atoms of each slab alone, for up to three pairs of endings. The values are those of the pair with the highest work of separation less the cost of its two cuts, which is the potential's less what the bare slabs gain in DFT. Band edges are those of the unstrained bulk crystals in HSE06, plus any spin–orbit shift from r²SCAN in VASP, lined up by the atoms' potentials in each slab's middle, and followed to the interface along any field there.", "check_against_measurements": {"summary": "The valence offsets were compared with published measurements on 103 pairs, whatever face was measured, and the conduction offsets on 40, many of them derived from measured gaps. They were 0.91 and 0.93 eV off (root mean square). Half of the valence offsets were within 0.38 eV, but 19 missed by over 1 eV, and the worst by 3.9 eV. Sorted afterwards, those with a face that is said to be made neutral by a partly filled plane, or with a warning of a field, did no better than predicting no change, and those with a gap of over 6 eV were about 1.2 eV off. The work and the dipole are unchecked. About a fifth of the library was added after this comparison: most of its magnets, ordered alloys and semimetals, every crystal of over 24 atoms, and those with Pr, Nd or a noble gas.", "properties": {"valence offset": {"bar": "missed, with a mean error in a change of 0.92 eV, against a bar of 0.35 and 1.76 for predicting no change", "least_change_taken_as_resolved": "0.95 eV"}, "conduction offset": {"bar": "missed, with a mean error in a change of 0.70 eV, against a bar of 0.35 and 1.42 for predicting no change", "least_change_taken_as_resolved": "0.95 eV"}}}, "known_limit": "Our DFT code often warns that a k-mesh, which is shifted off Γ, lacks the crystal's symmetry. For 107 bulk crystals with that warning, the HSE06 gaps were within 0.1 eV of VASP's. Its effect on the slabs is untested.", "warnings": ["This is the B form of Ta₂O₅, which is made under pressure, and not the form of usual films.", "Nothing tests how far the two crystals would react in time, or whether this interface could be grown. Other faces, endings or oxygen contents can give very different values."], "substrate": {"formula": "MoSe2", "space_group": "P6_3/mmc", "lattice_lengths_A": [3.31, 3.31, 13.126], "face": "(0001)", "cells_in_the_ending": 1, "outer_planes_before_relaxing": "Se, Mo at 1.7 Å", "on_the_relaxed_bare_face": "each element's outermost atom lies at a depth of 0.0 Å for Se and 1.7 Å for Mo", "hse06_gap_eV": 1.4, "r2scan_rvv10_gap_without_spin_orbit_coupling_eV": 1.0, "spin_orbit_coupling_included": true, "bare_ionisation_energy_eV": 5.4, "bare_electron_affinity_eV": 4.0}, "film": {"formula": "Ta2O5", "space_group": "C2/c", "lattice_lengths_A": [12.798, 4.838, 5.511], "face": "(100)", "cells_in_the_ending": 1, "outer_planes_before_relaxing": "O₂, Ta₂ at 0.8 Å, O₂ at 1.2 Å, O₂ at 2.5 Å", "on_the_relaxed_bare_face": "each element's outermost atom lies at a depth of 0.0 Å for O and 0.7 Å for Ta", "note": "The lattice lengths are the unstrained crystal's, and the bare levels the strained film's.", "hse06_gap_eV": 4.69, "r2scan_rvv10_gap_without_spin_orbit_coupling_eV": 3.68, "spin_orbit_coupling_included": true, "bare_ionisation_energy_eV": 8.68, "bare_electron_affinity_eV": 4.0}, "fit": "2 cells of Ta₂O₅(100) on 6 of MoSe₂(0001), with [001] along [1-100], in 56.9 Å² and 156 atoms; the film is strained by +4.0% and +2.6% in the plane and −1.8% along its normal", "values": {"valence_offset_eV": -2.95, "conduction_offset_eV": 0.33, "work_of_separation_J_per_m2": 0.43, "shortest_distance_across_A": 3.06, "interface_dipole_eV": 0.33, "alignment": "straddling (type I), with the lower conduction edge in MoSe₂ and the higher valence edge in MoSe₂"}, "standard_errors": {}, "definitions": {"valence_offset_eV": "The film's valence edge less the substrate's.", "conduction_offset_eV": "The film's conduction edge less the substrate's.", "work_of_separation_J_per_m2": "The energy to part the interface into two relaxed slabs, with the film still strained.", "shortest_distance_across_A": "The shortest distance between an atom of the substrate and one of the film.", "interface_dipole_eV": "How far joining raises the film's levels against the substrate's, from where a common vacuum level puts them."}, "search": ["the learned potential PET-MAD, with D3's dispersion, relaxed 32 placings, and has a work of separation of 0.52 J/m² for this one", "MoSe₂ ends, before relaxing and in one cell of its face, in Se, Mo at 1.7 Å", "Ta₂O₅ ends, before relaxing and in one cell of its face, in O₂, Ta₂ at 0.8 Å, O₂ at 1.2 Å, O₂ at 2.5 Å"], "other_endings": [], "bonding": "shortest distance across 3.06 Å (O–Se, the film's atom first); contacts within 1.17 times their covalent radii and 0.7 Å of both atoms' shortest: Ta–Se 3.5 per nm² at 3.27–3.38 Å", "structure": {"cell_A": [[0.0, 5.733, 0.0], [-9.93, 0.0, 0.0], [0.0, 0.0, 56.0]], "symbols": "Se Mo Se Se Mo Se Se Mo Se Se Mo Se Se Mo Se Se Mo Se Se Mo Se Se Mo Se Se Mo Se Se Mo Se Se Mo Se Se Mo Se Se Mo Se Se Mo Se Se Mo Se Se Mo Se Se Mo Se Se Mo Se Se Mo Se Se Mo Se Se Mo Se Se Mo Se Se Mo Se Se Mo Se O O Ta Ta O O O O O O Ta Ta O O O O Ta Ta O O O O O O Ta Ta O O O O Ta Ta O O O O O O Ta Ta O O O O Ta Ta O O O O O O Ta Ta O O O O Ta Ta O O O O O O Ta Ta O O O O Ta Ta O O O O O O Ta Ta O O", "substrate_atoms": 72, "positions_from_the_learned_potential_A": [[-4.96, 0.96, 6.56], [-6.62, 1.91, 8.21], [-4.96, 0.95, 9.86], [-6.62, 1.91, 13.15], [-4.96, 0.96, 14.81], [-6.62, 1.91, 16.47], [-4.96, 0.96, 19.71], [-6.62, 1.91, 21.37], [-4.96, 0.96, 23.03], [-6.65, 1.91, 26.28], [-5.01, 0.96, 27.94], [-6.66, 1.92, 29.6], [-6.62, 3.82, 6.56], [-8.27, 4.78, 8.21], [-6.62, 3.82, 9.86], [-8.27, 4.78, 13.15], [-6.62, 3.82, 14.81], [-8.27, 4.78, 16.47], [-6.62, 3.82, 19.71], [-8.27, 4.78, 21.37], [-6.62, 3.82, 23.03], [-8.31, 4.78, 26.27], [-6.66, 3.82, 27.92], [-8.31, 4.78, 29.58], [-1.65, 0.96, 6.56], [-3.31, 1.91, 8.21], [-1.65, 0.95, 9.86], [-3.31, 1.91, 13.15], [-1.66, 0.96, 14.81], [-3.31, 1.91, 16.47], [-1.66, 0.96, 19.71], [-3.31, 1.91, 21.37], [-1.66, 0.96, 23.03], [-3.35, 1.92, 26.29], [-1.69, 0.95, 27.93], [-3.33, 1.9, 29.59], [-3.31, 3.82, 6.56], [-4.96, 4.78, 8.21], [-3.31, 3.82, 9.86], [-4.96, 4.78, 13.15], [-3.31, 3.82, 14.81], [-4.96, 4.78, 16.47], [-3.31, 3.82, 19.71], [-4.96, 4.78, 21.37], [-3.31, 3.82, 23.03], [-4.99, 4.78, 26.29], [-3.34, 3.82, 27.95], [-5.02, 4.78, 29.57], [-8.27, 0.96, 6.56], [-9.93, 1.91, 8.21], [-8.27, 0.95, 9.86], [0.0, 1.91, 13.15], [-8.27, 0.96, 14.81], [0.0, 1.91, 16.47], [-8.27, 0.96, 19.71], [0.0, 1.91, 21.37], [-8.27, 0.96, 23.03], [-0.04, 1.91, 26.28], [-8.31, 0.95, 27.93], [-0.04, 1.91, 29.56], [-9.93, 3.82, 6.56], [-1.65, 4.78, 8.21], [-9.93, 3.82, 9.86], [-1.66, 4.78, 13.15], [0.0, 3.82, 14.81], [-1.66, 4.78, 16.47], [0.0, 3.82, 19.71], [-1.66, 4.78, 21.37], [0.0, 3.82, 23.03], [-1.7, 4.77, 26.28], [-0.03, 3.82, 27.93], [-1.68, 4.78, 29.6], [-9.45, 0.74, 49.44], [-4.46, 3.61, 49.44], [-0.66, 2.18, 48.75], [-3.33, 5.04, 48.75], [-1.98, 3.63, 48.79], [-2.01, 0.77, 48.79], [-3.85, 5.02, 46.94], [-0.13, 2.15, 46.95], [-2.23, 3.15, 45.59], [-1.75, 0.28, 45.59], [-3.2, 4.63, 45.19], [-0.78, 1.77, 45.19], [-4.15, 0.84, 44.45], [-9.76, 3.7, 44.45], [-2.31, 4.83, 43.33], [-1.67, 1.97, 43.33], [-3.26, 1.01, 42.58], [-0.72, 3.88, 42.58], [-4.2, 2.53, 42.19], [-9.71, 5.4, 42.2], [-1.39, 3.45, 40.84], [-2.59, 0.57, 40.85], [-9.71, 1.49, 39.5], [-4.2, 4.36, 39.49], [-0.72, 3.01, 39.11], [-3.26, 0.15, 39.11], [-1.67, 4.92, 38.36], [-2.31, 2.05, 38.36], [-9.76, 3.2, 37.23], [-4.16, 0.34, 37.24], [-0.78, 5.13, 36.5], [-3.2, 2.26, 36.5], [-1.75, 0.88, 36.1], [-2.22, 3.74, 36.1], [-3.84, 1.88, 34.74], [-0.13, 4.75, 34.73], [-2.0, 0.41, 32.92], [-1.97, 3.27, 32.9], [-3.32, 1.85, 32.93], [-0.66, 4.72, 32.93], [-4.47, 3.29, 32.27], [-9.45, 0.43, 32.23], [-4.49, 0.74, 49.44], [-9.43, 3.61, 49.44], [-5.62, 2.18, 48.75], [-8.3, 5.04, 48.75], [-6.94, 3.63, 48.79], [-6.97, 0.77, 48.79], [-8.82, 5.02, 46.94], [-5.09, 2.15, 46.95], [-7.2, 3.15, 45.59], [-6.71, 0.28, 45.59], [-8.16, 4.63, 45.19], [-5.74, 1.77, 45.19], [-9.11, 0.84, 44.45], [-4.79, 3.7, 44.45], [-7.28, 4.83, 43.33], [-6.63, 1.97, 43.33], [-8.23, 1.01, 42.58], [-5.68, 3.88, 42.58], [-9.16, 2.53, 42.19], [-4.75, 5.4, 42.2], [-6.36, 3.45, 40.84], [-7.55, 0.57, 40.85], [-4.74, 1.49, 39.5], [-9.17, 4.36, 39.49], [-5.68, 3.01, 39.11], [-8.22, 0.15, 39.11], [-6.63, 4.92, 38.36], [-7.28, 2.05, 38.36], [-4.79, 3.2, 37.23], [-9.12, 0.34, 37.23], [-5.75, 5.13, 36.51], [-8.16, 2.26, 36.5], [-6.72, 0.88, 36.1], [-7.2, 3.74, 36.1], [-8.83, 1.87, 34.75], [-5.08, 4.74, 34.75], [-6.98, 0.38, 32.93], [-6.94, 3.25, 32.95], [-8.29, 1.85, 32.96], [-5.63, 4.71, 32.96], [-9.41, 3.3, 32.26], [-4.49, 0.42, 32.28]], "relaxed_positions_A": [[-4.96, 0.96, 6.56], [-6.62, 1.91, 8.21], [-4.96, 0.95, 9.86], [-6.62, 1.91, 13.15], [-4.96, 0.96, 14.81], [-6.62, 1.91, 16.47], [-4.96, 0.96, 19.71], [-6.62, 1.91, 21.37], [-4.96, 0.96, 23.03], [-6.64, 1.88, 26.28], [-5.0, 0.94, 27.96], [-6.68, 1.89, 29.61], [-6.62, 3.82, 6.56], [-8.27, 4.78, 8.21], [-6.62, 3.82, 9.86], [-8.27, 4.78, 13.15], [-6.62, 3.82, 14.81], [-8.27, 4.78, 16.47], [-6.62, 3.82, 19.71], [-8.27, 4.78, 21.37], [-6.62, 3.82, 23.03], [-8.31, 4.75, 26.26], [-6.66, 3.79, 27.92], [-8.3, 4.76, 29.58], [-1.65, 0.96, 6.56], [-3.31, 1.91, 8.21], [-1.65, 0.95, 9.86], [-3.31, 1.91, 13.15], [-1.66, 0.96, 14.81], [-3.31, 1.91, 16.47], [-1.66, 0.96, 19.71], [-3.31, 1.91, 21.37], [-1.66, 0.96, 23.03], [-3.34, 1.9, 26.31], [-1.68, 0.93, 27.94], [-3.32, 1.88, 29.61], [-3.31, 3.82, 6.56], [-4.96, 4.78, 8.21], [-3.31, 3.82, 9.86], [-4.96, 4.78, 13.15], [-3.31, 3.82, 14.81], [-4.96, 4.78, 16.47], [-3.31, 3.82, 19.71], [-4.96, 4.78, 21.37], [-3.31, 3.82, 23.03], [-4.98, 4.76, 26.3], [-3.34, 3.8, 27.97], [-5.03, 4.75, 29.58], [-8.27, 0.96, 6.56], [-9.93, 1.91, 8.21], [-8.27, 0.95, 9.86], [0.0, 1.91, 13.15], [-8.27, 0.96, 14.81], [0.0, 1.91, 16.47], [-8.27, 0.96, 19.71], [0.0, 1.91, 21.37], [-8.27, 0.96, 23.03], [-0.04, 1.89, 26.27], [-8.31, 0.93, 27.92], [-0.03, 1.89, 29.56], [-9.93, 3.82, 6.56], [-1.65, 4.78, 8.21], [-9.93, 3.82, 9.86], [-1.66, 4.78, 13.15], [0.0, 3.82, 14.81], [-1.66, 4.78, 16.47], [0.0, 3.82, 19.71], [-1.66, 4.78, 21.37], [0.0, 3.82, 23.03], [-1.7, 4.75, 26.29], [-0.02, 3.8, 27.92], [-1.66, 4.76, 29.62], [-9.44, 0.76, 49.4], [-4.45, 3.63, 49.4], [-0.64, 2.2, 48.71], [-3.32, 5.07, 48.72], [-1.96, 3.66, 48.75], [-1.99, 0.79, 48.75], [-3.84, 5.04, 46.91], [-0.12, 2.17, 46.91], [-2.22, 3.17, 45.55], [-1.74, 0.31, 45.55], [-3.19, 4.66, 45.15], [-0.77, 1.8, 45.16], [-4.14, 0.86, 44.41], [-9.75, 3.73, 44.41], [-2.3, 4.86, 43.29], [-1.66, 2.0, 43.29], [-3.25, 1.04, 42.54], [-0.71, 3.9, 42.54], [-4.19, 2.56, 42.16], [-9.7, 5.42, 42.16], [-1.38, 3.47, 40.8], [-2.57, 0.6, 40.81], [-9.7, 1.52, 39.46], [-4.19, 4.39, 39.46], [-0.71, 3.04, 39.07], [-3.25, 0.17, 39.07], [-1.65, 4.95, 38.32], [-2.3, 2.08, 38.32], [-9.74, 3.23, 37.2], [-4.14, 0.36, 37.2], [-0.76, 5.14, 36.45], [-3.19, 2.27, 36.45], [-1.74, 0.89, 36.07], [-2.21, 3.76, 36.07], [-3.83, 1.91, 34.7], [-0.12, 4.78, 34.69], [-1.98, 0.44, 32.88], [-1.96, 3.3, 32.9], [-3.31, 1.87, 32.88], [-0.65, 4.74, 32.88], [-4.45, 3.32, 32.25], [-9.42, 0.46, 32.21], [-4.47, 0.76, 49.4], [-9.42, 3.63, 49.4], [-5.61, 2.2, 48.71], [-8.29, 5.07, 48.72], [-6.93, 3.66, 48.75], [-6.96, 0.79, 48.75], [-8.81, 5.04, 46.91], [-5.08, 2.17, 46.91], [-7.18, 3.17, 45.55], [-6.7, 0.31, 45.55], [-8.15, 4.66, 45.15], [-5.73, 1.8, 45.16], [-9.1, 0.86, 44.41], [-4.78, 3.73, 44.41], [-7.27, 4.86, 43.29], [-6.62, 2.0, 43.29], [-8.21, 1.04, 42.54], [-5.67, 3.9, 42.54], [-9.15, 2.56, 42.16], [-4.73, 5.42, 42.16], [-6.35, 3.47, 40.8], [-7.54, 0.6, 40.81], [-4.73, 1.52, 39.46], [-9.15, 4.39, 39.46], [-5.67, 3.04, 39.07], [-8.21, 0.17, 39.07], [-6.62, 4.95, 38.32], [-7.27, 2.08, 38.32], [-4.78, 3.22, 37.2], [-9.11, 0.36, 37.2], [-5.73, 5.14, 36.46], [-8.16, 2.27, 36.46], [-6.71, 0.9, 36.07], [-7.18, 3.76, 36.07], [-8.83, 1.91, 34.71], [-5.07, 4.77, 34.72], [-6.96, 0.43, 32.94], [-6.93, 3.3, 32.92], [-8.27, 1.87, 32.91], [-5.61, 4.74, 32.92], [-9.4, 3.32, 32.22], [-4.48, 0.46, 32.26]], "largest_force_eV_per_A": 0.052}, "run_times": ["structure search with the learned potential PET-MAD and D3 (156 atoms): 446 s on 16 vCPUs (AMD EPYC).", "r²SCAN+rVV10 potentials and edges of a bulk crystal in our DFT code, 2 runs (6 to 14 atoms): 5 to 9 s each on 16 vCPUs (AMD EPYC, Intel Xeon).", "HSE06 band edges of a bulk crystal in our DFT code, 2 runs (6 to 14 atoms): 9 to 10 s each on 16 vCPUs (AMD EPYC).", "r²SCAN+rVV10 relaxation of a slab in our DFT code, 3 runs (72 to 156 atoms): 107 to 1,151 s each on 16 vCPUs (AMD EPYC, Intel Xeon).", "r²SCAN+rVV10 single point of a slab in our DFT code, 3 runs (72 to 156 atoms): 30 to 274 s each on 16 vCPUs (AMD EPYC, Intel Xeon)."]}